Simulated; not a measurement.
{"series": "Paramagnetic pairs with Al on a site of Hf in monoclinic HfO₂, at the charge +3", "what_changes": "its partner (a small v is a vacancy)", "about": "These values are gathered from the members' own records, and the series may have further members that aren't given here. A pair of members is compared in the methods that have both. The methods disagree on it if two put it in opposite orders, each by more than any stated margin, and it's otherwise too close to tell if one is within that margin. Signs are counted likewise. A percentage is null where the mean size is within the margin. Agreement between methods doesn't show that they're right.", "quantities": [{"quantity": "the principal hyperfine coupling of ¹⁷⁷Hf, for the shell and along the axis where it's largest in HSE06, in MHz", "methods_and_checks": ["These are calculated by DFT in VASP, in HSE06, a dielectric-dependent PBE0, r²SCAN and PBEsol, all at HSE06's static structure, with no spin–orbit coupling. Even in the hybrids, a small isotropic part can be off by tens of per cent or more for that reason, as each record's tests on radicals show. Each cell has one k-point. For the same spin density a coupling goes as 1/S. Against measured couplings, HSE06's median error in size was 7% for nuclei other than transition-metal guests' own, which passed our check, and 39% for those, which missed it: d³ and d⁵ ions were too small, and the d⁷ and d⁸ ions of Co, Ni and Cu too large."], "members": [{"member": "Cu_i, S = 1/2", "HSE06": -21.8, "DD-PBE0": -21.2, "r²SCAN": -20.6, "PBEsol": -16.4}, {"member": "N_O, S = 1/2", "note": "on site 2 of O's 2 kinds (3 Hf at a mean 2.08 Å in the crystal)", "HSE06": 33.3, "DD-PBE0": 33.8, "r²SCAN": 35.5, "PBEsol": 39.2}], "agreement": {"margin": 1.0, "all methods": {"on_each_member's_sign": {"agree": 2, "disagree": 0}, "on_each_pair's_order": {"agree": 1, "disagree": 0}}, "DD-PBE0 against HSE06": {"on_each_member's_sign": {"agree": 2, "disagree": 0}, "on_each_pair's_order": {"agree": 1, "disagree": 0}, "mean_difference": 0.55, "mean_absolute_difference_as_percent_of_the_mean_size": 2.0, "mean_absolute_difference_in_changes_between_members_as_percent_of_their_mean_size": 0.2}, "r²SCAN against HSE06": {"on_each_member's_sign": {"agree": 2, "disagree": 0}, "on_each_pair's_order": {"agree": 1, "disagree": 0}, "mean_difference": 1.7, "mean_absolute_difference_as_percent_of_the_mean_size": 6.2, "mean_absolute_difference_in_changes_between_members_as_percent_of_their_mean_size": 1.8}, "PBEsol against HSE06": {"on_each_member's_sign": {"agree": 2, "disagree": 0}, "on_each_pair's_order": {"agree": 1, "disagree": 0}, "mean_difference": 5.65, "mean_absolute_difference_as_percent_of_the_mean_size": 20.5, "mean_absolute_difference_in_changes_between_members_as_percent_of_their_mean_size": 0.9}}}, {"quantity": "the principal hyperfine coupling of ¹⁷O, for the shell and along the axis where it's largest in HSE06, in MHz", "methods_and_checks": ["These are calculated by DFT in VASP, in HSE06, a dielectric-dependent PBE0, r²SCAN and PBEsol, all at HSE06's static structure, with no spin–orbit coupling. Even in the hybrids, a small isotropic part can be off by tens of per cent or more for that reason, as each record's tests on radicals show. Each cell has one k-point. For the same spin density a coupling goes as 1/S. Against measured couplings, HSE06's median error in size was 7% for nuclei other than transition-metal guests' own, which passed our check, and 39% for those, which missed it: d³ and d⁵ ions were too small, and the d⁷ and d⁸ ions of Co, Ni and Cu too large."], "members": [{"member": "Cu_i, S = 1/2", "HSE06": -284.0, "DD-PBE0": -276.0, "r²SCAN": -296.0, "PBEsol": -190.0}, {"member": "N_O, S = 1/2", "note": "on site 2 of O's 2 kinds (3 Hf at a mean 2.08 Å in the crystal)", "HSE06": -110.0, "DD-PBE0": -108.0, "r²SCAN": -118.0, "PBEsol": -91.2}], "agreement": {"margin": 1.0, "all methods": {"on_each_member's_sign": {"agree": 2, "disagree": 0}, "on_each_pair's_order": {"agree": 1, "disagree": 0}}, "DD-PBE0 against HSE06": {"on_each_member's_sign": {"agree": 2, "disagree": 0}, "on_each_pair's_order": {"agree": 1, "disagree": 0}, "mean_difference": 5.0, "mean_absolute_difference_as_percent_of_the_mean_size": 2.5, "mean_absolute_difference_in_changes_between_members_as_percent_of_their_mean_size": 3.4}, "r²SCAN against HSE06": {"on_each_member's_sign": {"agree": 2, "disagree": 0}, "on_each_pair's_order": {"agree": 1, "disagree": 0}, "mean_difference": -10.0, "mean_absolute_difference_as_percent_of_the_mean_size": 5.1, "mean_absolute_difference_in_changes_between_members_as_percent_of_their_mean_size": 2.3}, "PBEsol against HSE06": {"on_each_member's_sign": {"agree": 2, "disagree": 0}, "on_each_pair's_order": {"agree": 1, "disagree": 0}, "mean_difference": 56.4, "mean_absolute_difference_as_percent_of_the_mean_size": 28.6, "mean_absolute_difference_in_changes_between_members_as_percent_of_their_mean_size": 43.2}}}]}